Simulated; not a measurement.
{"reaction": "Pt(CH3)2(cod) + SiH2I2 → Pt(CH3)(cod)I + SiH2ICH3", "what": "Exchange of ligands in the gas: CH3 on Pt changes places with I on the Si of SiH2I2.", "abbreviations": {"cod": "1,5-cyclooctadiene, C8H12"}, "about": "One reaction of two uncharged molecules in the gas. The first is a precursor for atomic layer or chemical vapour deposition, a fragment of one or the product of its earlier exchanges, and the other a co-reactant, etchant, by-product or radical that it may meet. Such reactions run where doses overlap, and are only analogues of those on a surface. The reaction was listed by rule, so the same pair may react faster in another way, and its molecules may never have been made. Each is taken as a monomer, though some, such as BH3 and many of Al's, dimerise. Formulas show which atoms are joined, and no multiple bonds.", "method": {"program": "PySCF 2.15.1, in Gaussian basis sets with density fitting. Elements beyond Kr have scalar-relativistic core potentials, and lighter ones no relativity.", "search": "The learned potential OrbMol-v2 searched each molecule's shapes, conformers and spins. It sought the path from random guesses with the bonds half made, and by drawing the free molecules together, and followed each saddle down on both sides. Isomers of one complex are taken to interconvert freely.", "structures": "The lowest few forms of each molecule and the lowest path's saddles were relaxed in ωB97X-D3(BJ), in def2-TZVP with def2-SVP on C and H. So were that path's intermediates, and the reactants' complex and the deepest one where the potential binds them by over 34 kJ/mol, in one whole spin. That functional also gave the harmonic vibrations (by finite differences), the dipoles, the Mayer bond orders and the Hirshfeld charges, whose free atoms are spherical, spin-restricted Hartree–Fock ones.", "energies": "Single points on those structures in def2-TZVPD, with no counterpoise correction. ωB97M-V is the main method, and each molecule has the spin that is lowest in it. Open shells are unrestricted, and so is a singlet saddle, pair's complex or molecule with a partly filled d shell, where ωB97X-D3(BJ) finds that lower. Those states were tested for stability only in that functional, from which the others start. The d⁰ molecules of Cr, Ru and Os were tested too, unless a doubt says otherwise, but are taken as open shells only where all four functionals prefer that by 8 kJ/mol or more, since exact exchange favours it. Other singlet molecules are restricted and untested. r²SCAN has no exact exchange, and usually puts barriers too low. Spin–orbit coupling is left out, but for the levels of free O, OH and halogen atoms, which are from separate first-order PBE0 runs in our DFT code.", "thermal_terms": "Ideal gases at 1 bar, of rigid rotors with unscaled harmonic vibrations, each in one conformer. The entropy of modes under about 100 cm⁻¹ is damped by Grimme's formula. All the methods share these terms.", "rates": "Transition-state theory from the free reactants over each saddle, with Eckart's tunnelling. That is in series with their meeting, as hard spheres 5 Å across, and with the products' parting, by detailed balance with such a meeting (or for a single product, with its falling apart at kT/h). They're forward rates, in the limit of high pressure, with any complex in a steady state. An error of 10 kJ/mol changes one eightfold at 300 °C. The shared entropies' error can be tenfold too, and isn't in the spread."}, "known_errors": ["Against measurements on small molecules, ωB97M-V missed three of our five marks. Its reaction enthalpies are off by 7 kJ/mol on average (8%) in 27 cases with no transition metal, which passed, and by 20 (24%) in 14 with one, which missed. Its 16 rates of abstraction are off threefold on average, which passed. Its 12 other rates are off twentyfold, and their changes between like cases by 106%, which missed. The worst are its only two of transition metals: Ti(NMe2)4 with NH3 is ten million times too slow, for no known reason, and Fe(CO)4 with H2, which changes spin, 20,000 times too fast. Its 20 activation energies are off by 7 kJ/mol (42%), which missed. In that order CCSD(T), which lacks that Ti case, is off by 6%, 16%, elevenfold, eightfold and 21%. Four more cases have no calculated rate. Nearly all the rates are of silanes and germanes, and none is of Mo, W, Ru, Rh or Ir, nor of an exchange between centres, a silylation, an addition to an oxo or a transfer of O.", "In 47 random cases with a rate, most of them small, a separate search from other random starts gave one over ten times higher in 1 (2%), by 300,000 times, and over ten times lower in 2.", "DFT refines only the potential's lowest saddle for a stage, unless that fails. "], "molecules": {"Pt(CH3)2(cod)": {"spin": "singlet", "reacting_bonds": ["Pt–C 2.06 Å, order 0.93"], "charges_e": ["Pt +0.36"], "dipole_D": 3.82, "symmetry_number": 2}, "SiH2I2": {"spin": "singlet", "reacting_bonds": ["Si–I 2.41 Å, order 1.18"], "charges_e": ["Si +0.24"], "dipole_D": 0.84, "symmetry_number": 2}, "Pt(CH3)(cod)I": {"spin": "singlet", "reacting_bonds": ["Pt–I 2.58 Å, order 0.80"], "charges_e": ["Pt +0.35"], "dipole_D": 6.89, "symmetry_number": 1}, "SiH2ICH3": {"spin": "singlet", "reacting_bonds": ["Si–C 1.86 Å, order 1.13"], "charges_e": ["Si +0.30"], "dipole_D": 1.96, "symmetry_number": 1}}, "reaction_enthalpy_at_298_K_kJ_mol": {"ωB97M-V": -84.9, "PW6B95-D3(BJ)": -85.5, "PBE0-D3(BJ)": -83.7, "r²SCAN-D4": -79.6, "range": "5.9 kJ/mol, 7% of their mean size", "signs": "agree"}, "of_which_zero_point_kJ_mol": 2.0, "reaction_entropy_at_298_K_J_mol_K": 6.9, "ωB97M-V_reaction_free_energy_at_1_bar_kJ_mol": {"100 °C": -87.4, "200 °C": -87.9, "300 °C": -88.4, "400 °C": -88.8}, "paths": [{"whole_spin": "singlet", "tries": 224, "path": "The lowest found. A lower one may exist.", "stages": [{"saddle_between": "the reactants' complex and an intermediate that of the reacting bonds has only the old Pt–C and the new Pt–I, by descents in DFT", "imaginary_mode_cm-1": "23i", "enthalpy_over_the_free_reactants_at_298_K_kJ_mol": {"ωB97M-V": 86.1, "PW6B95-D3(BJ)": 69.2, "PBE0-D3(BJ)": 76.7, "r²SCAN-D4": 83.0, "range": "16.9 kJ/mol, 21% of their mean size", "signs": "agree"}, "of_which_zero_point_kJ_mol": 7.7, "entropy_at_298_K_J_mol_K": -198.3, "parting": ["Pt–C 2.04 Å, order 1.00", "Si–I 2.66 Å, order 0.83"], "forming": ["Pt–I 3.83 Å, order 0.07", "Si–C 2.95 Å, order 0.08"], "other_bonds_between_the_two": ["Pt–Si 2.39 Å, order 0.84"], "charge_on_the_first_reactants_atoms_e": 0.53, "structure_Å": "Pt 0.00 0.00 0.00; C 0.99 -0.19 -1.78; H 1.94 -0.72 -1.65; H 1.18 0.75 -2.31; H 0.28 -0.80 -2.37; C -1.33 1.08 -1.10; H -0.88 1.87 -1.70; H -1.81 0.35 -1.78; H -2.09 1.53 -0.44; C -1.70 -0.81 1.49; H -2.54 -0.66 0.81; C -1.21 0.30 2.12; H -1.69 1.26 1.90; C -0.16 0.36 3.19; H -0.66 0.30 4.18; H 0.29 1.36 3.15; C 0.94 -0.71 3.11; H 0.61 -1.65 3.57; H 1.79 -0.36 3.72; C 1.48 -1.00 1.72; H 2.44 -0.54 1.47; C 1.02 -1.94 0.84; H 1.68 -2.18 0.00; C -0.19 -2.83 0.99; H 0.13 -3.80 1.43; H -0.56 -3.07 -0.02; C -1.35 -2.25 1.83; H -1.13 -2.34 2.90; H -2.24 -2.86 1.65; I -0.42 3.65 1.09; Si 1.40 1.91 0.25; H 1.86 1.88 1.64; H 1.50 2.71 -0.98; I 3.84 0.98 -0.31"}, {"imaginary_mode_cm-1": "225i", "enthalpy_over_the_free_reactants_at_298_K_kJ_mol": {"ωB97M-V": 68.8, "PW6B95-D3(BJ)": 63.8, "PBE0-D3(BJ)": 69.5, "r²SCAN-D4": 86.2, "range": "22.4 kJ/mol, 31% of their mean size", "signs": "agree"}, "of_which_zero_point_kJ_mol": 9.1, "entropy_at_298_K_J_mol_K": -209.9, "parting": ["Pt–C 2.39 Å, order 0.35", "Si–I 3.45 Å, order 0.04"], "forming": ["Pt–I 2.68 Å, order 0.79", "Si–C 2.05 Å, order 0.82"], "other_bonds_between_the_two": ["Pt–Si 2.59 Å, order 0.35"], "charge_on_the_first_reactants_atoms_e": 0.37, "structure_Å": "Pt 0.00 0.00 0.00; C 0.58 -0.85 -2.15; H 0.74 -0.33 -3.11; H -0.51 -0.97 -2.08; H 1.03 -1.85 -2.20; C -1.26 1.22 -1.08; H -0.69 1.73 -1.86; H -2.05 0.61 -1.54; H -1.71 1.98 -0.43; C -1.64 -1.39 0.45; H -2.36 -1.33 -0.37; C -1.64 -0.31 1.36; H -2.36 0.49 1.18; C -1.13 -0.35 2.79; H -1.91 -0.77 3.45; H -0.98 0.69 3.10; C 0.19 -1.11 2.98; H 0.00 -2.18 3.18; H 0.69 -0.72 3.88; C 1.16 -0.99 1.82; H 2.00 -0.31 1.94; C 1.22 -1.87 0.76; H 2.14 -1.86 0.17; C 0.31 -3.05 0.51; H 0.68 -3.92 1.09; H 0.41 -3.33 -0.55; C -1.18 -2.80 0.82; H -1.40 -2.99 1.88; H -1.78 -3.53 0.25; I 0.89 2.29 1.06; Si 2.14 0.26 -1.43; H 3.05 -0.60 -2.25; H 2.92 0.40 -0.18; I 2.15 2.36 -2.64"}], "lowest_complexes_found": [{"what": "an intermediate that of the reacting bonds has only the old Pt–C and the new Pt–I", "enthalpy_over_the_free_reactants_at_298_K_kJ_mol": {"ωB97M-V": -26.2, "PW6B95-D3(BJ)": -30.5, "PBE0-D3(BJ)": -20.9, "r²SCAN-D4": -10.3, "range": "20.2 kJ/mol, 92% of their mean size", "signs": "agree"}, "entropy_at_298_K_J_mol_K": -192.1, "parting": ["Pt–C 2.06 Å, order 1.01", "Si–I 3.06 Å, order 0.23"], "forming": ["Pt–I 2.72 Å, order 0.66", "Si–C 3.06 Å, order 0.04"], "other_bonds_between_the_two": ["Pt–Si 2.30 Å, order 0.85", "C–I 4.76 Å, order 0.12"], "charge_on_the_first_reactants_atoms_e": 0.35}]}], "rates": {"°C": [100, 200, 300, 400], "log10_rate_constant_cm3_per_molecule_and_s": {"ωB97M-V": [-28.9, -26.3, -24.5, -23.3], "PW6B95-D3(BJ)": [-26.8, -24.7, -23.3, -22.4], "PBE0-D3(BJ)": [-27.7, -25.4, -23.9, -22.9], "r²SCAN-D4": [-29.6, -26.9, -25.2, -23.9], "range": [2.8, 2.2, 1.9, 1.5]}, "ωB97M-V_log10_chance_per_collision": [-19.2, -16.6, -14.9, -13.7], "ωB97M-V_limited_at_300_°C_by": "a saddle", "ωB97M-V_tunnelling_factor_at_the_highest_saddle": [1.0, 1.0, 1.0, 1.0]}, "doubts": ["Some of these results are doubtful; see the notes after them."], "notes_on_the_results": {"doubts": ["On the potential the singlet saddle's descent towards the reactants stops in a strained form, about 66 kJ/mol over them. The way between the two wasn't sought, so the barrier may be higher."]}, "run_times": ["search over shapes, conformers and spins, with the learned potential OrbMol-v2, 2 runs (26 to 29 atoms): 118 to 180 s each on 16 vCPUs (AMD EPYC, Intel Xeon).", "ωB97X-D3(BJ) relaxations and vibrations, and single points in four functionals, in PySCF, 2 runs (26 to 29 atoms): 2,460 to 4,208 s each on 8 vCPUs (AMD EPYC).", "search over shapes, conformers and spins, with the learned potential OrbMol-v2, 2 runs (5 to 8 atoms): 13 to 15 s each on 4 vCPUs (AMD EPYC).", "ωB97X-D3(BJ) relaxations and vibrations, and single points in four functionals, in PySCF, 2 runs (5 to 8 atoms): 118 to 146 s each on 4 vCPUs (AMD EPYC).", "search for a reaction's path, with the learned potential OrbMol-v2, 2 runs (34 atoms): 2,724 to 4,269 s each on 16 vCPUs (AMD EPYC).", "ωB97X-D3(BJ) saddle search and vibrations, and single points in four functionals, in PySCF, 2 runs (34 atoms): 8,242 to 26,110 s each on 16 vCPUs (AMD EPYC).", "ωB97X-D3(BJ) relaxation of a complex, its vibrations, and single points in four functionals, in PySCF (34 atoms): 9,661 s on 16 vCPUs (AMD EPYC)."]}